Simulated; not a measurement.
{"formula": "Mn3O5", "space_group": "P-1", "property": "magnetic ground state among collinear orders", "method": {"name": "r²SCAN", "program": "dft", "known_error": "On oxides and halides that come out as metals without a U in our tests, it told rightly whether a magnet has a net moment or is an antiferromagnet in 25 of 44, and gave moments to 32 of 38 that have no magnetic order. Its competing phases and elements may have used any of our builds. Put on one zero, their energies agreed within 0.13 meV per atom in nine of ten, but about one magnetic run in fifty ended in another state."}, "notes": ["The moments are spins alone, and a site's is that within a sphere whose radius is about 0.4 of its atom's shortest bond.", "A label such as Mn1 counts that element's sites, in the structure's order.", "The polarisation is averaged over about 0.1 eV, and is negative since it favours the spin of the negative moments.", "Moments that are too large can reverse the polarisation's sign, as they do in iron.", "In our tests r²SCAN made most magnetic metals' net moments too large, a few by over half. A weak moment can be several times too large, and even a large one may not be real.", "Without a U, r²SCAN can turn an insulating oxide or halide with moments into a metal.", "r²SCAN's large moments on Mn made several metals' volumes over 5% too large in our tests."], "caution": "Some of these results are doubtful; see the notes after them.", "values": {"magnetic_order": "ferrimagnetic", "kind_of_order_is_decided_in_this_method": true, "net_moment_μB_per_formula_unit": 0.02, "magnetisation_T": 0.003, "site_moments_μB": {"Mn1": 2.56, "Mn2": -3.28, "Mn3": 3.1, "Mn4": -2.77, "O5": 0.06}, "spin_polarisation_at_fermi_level_percent": -44, "list_of_orders": [{"order": "the ground state's order (spins opposed in all of the Mn3–Mn4 pairs at 2.70 Å, all of the Mn2–Mn3 pairs at 2.91 Å, all of the Mn1–Mn4 pairs at 2.93 Å, all of the Mn3–Mn4 pairs at 3.35 Å, none of the Mn2–Mn4 pairs at 3.50 Å, none at 3.58 Å and none of the Mn1–Mn3 pairs at 3.67 Å)", "energy_meV_per_magnetic_atom": -19.2}, {"order": "spins opposed in all of the Mn3–Mn4 pairs at 2.70 Å, all of the Mn2–Mn3 pairs at 2.91 Å, all of the Mn1–Mn4 pairs at 2.93 Å, none of the Mn3–Mn4 pairs at 3.35 Å, all of the Mn2–Mn4 pairs at 3.50 Å, none at 3.58 Å and none of the Mn1–Mn3 pairs at 3.67 Å", "energy_meV_per_magnetic_atom": -14.0}, {"order": "spins opposed in all of the Mn3–Mn4 pairs at 2.70 Å, all of the Mn2–Mn3 pairs at 2.91 Å, none of the Mn1–Mn4 pairs at 2.93 Å, all of the Mn3–Mn4 pairs at 3.35 Å, none of the Mn2–Mn4 pairs at 3.50 Å, none at 3.58 Å and all of the Mn1–Mn3 pairs at 3.67 Å", "energy_meV_per_magnetic_atom": -1.9}, {"order": "parallel spins", "energy_meV_per_magnetic_atom": 0}]}, "structure": {"cell": {"a": 4.92, "b": 5.38, "c": 7.332, "alpha": 108.61, "beta": 93.87, "gamma": 115.34}, "sites": [["Mn", "1a", 0, 0, 0], ["Mn", "1b", 0, 0, 0.5], ["Mn", "2i", 0.378, 0.7369, 0.2826], ["Mn", "2i", 0.3735, 0.7623, 0.7886], ["O", "2i", 0.0215, 0.3691, 0.1586], ["O", "2i", 0.2101, 0.9964, 0.2312], ["O", "2i", 0.2698, 0.8594, 0.5699], ["O", "2i", 0.3433, 0.3882, 0.6519], ["O", "2i", 0.4056, 0.1691, 0.9587]], "relaxed_in": "r²SCAN", "starting_structure": "a guess, made by putting other elements into another crystal's structure, and relaxing or resizing it with learned potentials"}, "ground_state": {"method": "r²SCAN", "program": "dft", "energy_above_hull_meV_per_atom": 29}, "notes_on_the_results": {"notes": ["By their coarse meshes of k-points, the list's energies can be several meV off.", "In r²SCAN+U the crystal comes out ferromagnetic instead.", "Spins are opposed in all of the Mn3–Mn4 pairs at 2.68 Å and in all of the Mn2–Mn3 pairs at 2.85 Å.", "This is the lowest state found from 43 collinear starts. The list's distances and energies, per Mn, are from rougher runs with fewer k-points, on the structure relaxed from parallel spins. With the two compared states relaxed and with the full k-points, this state lies 39 meV per Mn below parallel spins. The list leaves out further states, from −1.9 up.", "This order ends lower than in the list, after a relaxation that strains the crystal by up to 1.7% and shifts atoms by up to 0.04 Å.", "It isn't a half-metal: the spin of the positive moments has a gap of 0.51 eV, but the Fermi level lies 0.10 eV above it."]}}